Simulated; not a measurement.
{"formula": "NiSc6Br10", "space_group": "P-1", "property": "Bader charges", "method": {"name": "r²SCAN+rVV10, with Bader's analysis of the density", "program": "our DFT code", "known_error": "In our tests on over 100 crystals, our DFT code's and VASP's mean charges of an element differed by 0.01 e in the median, and by about 0.3 e at most, in perchlorates, where our DFT code's match a calculation with all the electrons."}, "notes": ["Sites are numbered by element in the order of the structure's list, and are given only where an element's atoms differ by 0.05 e or more.", "A Bader charge is not an oxidation state: in a salt it's usually smaller, and in an alloy it also counts how the atoms share the space.", "Our own script averages the atoms' charges, and gives any maximum of the density on a bond between two like atoms of a non-metal or metalloid to those atoms."], "caution": "The crystal's structure or ground state is in some doubt; see the notes after the results.", "values": {"mean_charges_e": {"Ni": -2.64, "Sc": 1.65, "Br": -0.73}, "charges_of_unlike_sites_e": {"Br1": -0.74, "Br2": -0.72, "Br3": -0.73, "Br4": -0.68, "Br5": -0.76}, "mean_basin_volumes_Å3": {"Ni": 27.8, "Sc": 11.5, "Br": 34.5}}, "structure": {"cell": {"a": 6.764, "b": 8.516, "c": 8.542, "alpha": 107.55, "beta": 97.04, "gamma": 104.94}, "sites": [["Ni", "1a", 0, 0, 0], ["Sc", "2i", 0.0289, 0.7069, 0.9111], ["Sc", "2i", 0.1171, 0.0407, 0.7535], ["Sc", "2i", 0.3568, 0.1305, 0.1713], ["Br", "2i", 0.0878, 0.3704, 0.8199], ["Br", "2i", 0.2111, 0.7367, 0.6478], ["Br", "2i", 0.2624, 0.0886, 0.4622], ["Br", "2i", 0.3554, 0.4542, 0.274], ["Br", "2i", 0.4536, 0.8168, 0.0921]], "relaxed_in": "r²SCAN+rVV10", "starting_structure": "a guess, made by putting other elements into another crystal's structure, and relaxing or resizing it with learned potentials"}, "ground_state": {"method": "r²SCAN+rVV10", "program": "our DFT code", "energy_above_hull_meV_per_atom": 0, "magnetic_order": "none"}, "notes_on_the_results": {"notes": ["The remaining notes are on the crystal's structure and ground state.", "At its size, the gap in r²SCAN+rVV10 is typically 20 to 40% too narrow, by our tests, and can be under half the real one."]}, "run_times": {"this_property": ["Our DFT code, r²SCAN+rVV10 single point with Bader charges (17 atoms, 96 k-points): 39 s on 16 vCPUs (Intel Xeon)."]}}